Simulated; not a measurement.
{"formula": "NaCr3S5", "space_group": "C2/m", "property": "effective masses", "method": {"name": "r²SCAN without spin–orbit coupling or phonons, as the bare bands' conductivity masses, averaged over each edge's carriers at 300 K", "program": "The DFT code and BoltzTraP2 26.3.1", "known_error": "We have no test on magnets or on bands as narrow as its holes', whose masses depend strongly on the functional, and whose real carriers often hop as small polarons."}, "notes": ["A carrier's mass is the harmonic mean over directions.", "The distance to the next band is the least at one k-point, among the states within 0.1 eV of the edge.", "The moments are held in their order, which a real crystal may have lost at 300 K. Another order, even of nearly the same energy, can halve or double a heavy mass.", "The remaining notes are on the crystal's structure and ground state.", "r²SCAN can choose the wrong magnetic order, or give one to a crystal that really has none."], "caution": "The crystal's structure or ground state is in some doubt; see the notes after the results.", "values": {"electron_mass_mₑ": 2.3, "electron_masses_by_direction_mₑ": {"along a": 1.5, "along b": 2.0, "normal to the ab plane": 8.3}, "electron_density_of_states_mass_mₑ": 2.6, "effective_density_of_conduction_states_at_300_K_per_cm3": 1.1e+20, "distance_to_the_next_conduction_band_of_its_spin_eV": 0.03, "hole_mass_mₑ": 3.1, "hole_masses_by_direction_mₑ": {"at 9° from c": 1.8, "along b": 3.4, "at 9° from the normal to the bc plane": 8.3}, "hole_density_of_states_mass_mₑ": 3.2, "effective_density_of_valence_states_at_300_K_per_cm3": 1.4e+20, "distance_to_the_next_valence_band_of_its_spin_eV": 0.0}, "structure": {"cell": {"a": 19.073, "b": 3.499, "c": 12.123, "beta": 124.16}, "sites": [["Na", "4i", 0.2395, 0, 0.2983], ["Cr", "2a", 0, 0, 0], ["Cr", "2c", 0, 0, 0.5], ["Cr", "4i", 0.338, 0, 0.1127], ["Cr", "4i", 0.4779, 0, 0.72], ["S", "4i", 0.0715, 0, 0.8881], ["S", "4i", 0.1017, 0, 0.4339], ["S", "4i", 0.2433, 0, 0.8805], ["S", "4i", 0.4128, 0, 0.8403], ["S", "4i", 0.4251, 0, 0.3489]], "relaxed_in": "r²SCAN", "starting_structure": "a guess, made by putting other elements into another crystal's structure, and relaxing or resizing it with learned potentials"}, "ground_state": {"method": "r²SCAN", "program": "dft", "energy_above_hull_meV_per_atom": 18, "magnetic_order": "antiferromagnetic"}, "notes_on_the_results": {"notes": ["The magnetic cell is twice as large as the crystal's primitive cell. That folds the bands, so the next band can be the same one, brought from another wavevector.", "The remaining notes are on the crystal's structure and ground state.", "In its magnetic order, a distortion shifts atoms by up to 0.04 Å, which is averaged out in the structure that is given.", "Without a U, the gap in r²SCAN of a compound with moments on an open d shell can be several times too narrow."]}, "run_times": {"this_property": ["r²SCAN single point with band energies, 8 runs (36 atoms, 90 k-points, spin-polarised): from 87 s (bands at 2 k-points) to 14 min (bands at 245 k-points) on 16 vCPUs, summing to 55 min.", "BoltzTraP2, band interpolation and Boltzmann transport (36 atoms, 30 bands, 432 irreducible k-points): 8 s on 4 vCPUs (AMD EPYC).", "Together these used 15 vCPU-hours."]}}